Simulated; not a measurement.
{"formula": "Fr3(SO4)2", "space_group": "C2/m", "property": "band gap", "method": {"name": "HSE06, without phonons or spin–orbit coupling, but for the values that name the coupling", "program": "dft", "known_error": "We have no test on such magnets, and in our tests on 44 magnetic insulators of 3d metals HSE06 missed the measured gap by 0.7 eV on average."}, "notes": ["HSE06's band edges were sought on its k-mesh, at points where the ground state's bands lie at or near their edges, and where its own levels pointed to a narrower gap. So a place that symmetry doesn't fix is usually taken from those bands, and is only rough.", "That is with the moments along c, and is only an estimate, since a magnet's band edges may be other states in the two methods.", "Coordinates of k are in the reciprocal axes of the conventional cell.", "The remaining notes are on the crystal's structure and ground state.", "Nearly all the compounds of Fr from which the hull is built are copies of like elements' compounds, so a missing competing phase is likelier than usual.", "r²SCAN can choose the wrong magnetic order, or give one to a crystal that really has none."], "caution": "The crystal's structure or ground state is in some doubt; see the notes after the results.", "structure": {"cell": {"a": 11.304, "b": 6.179, "c": 8.709, "beta": 116.24}, "sites": [["Fr", "2a", 0, 0, 0], ["Fr", "4i", 0.2004, 0, 0.6323], ["S", "4i", 0.4344, 0, 0.2301], ["O", "4i", 0.3123, 0, 0.2542], ["O", "4i", 0.388, 0, 0.04], ["O", "8j", -0.0126, 0.3035, 0.6955]], "relaxed_in": "r²SCAN", "starting_structure": "a guess, made by putting other elements into another crystal's structure, with its cell estimated from like compounds, by learned potentials and a fit to DFT's volumes"}, "values": {"band_gap_eV": 0.57, "gap_type": "direct", "valence_top_at": "near k = (0.33, 0.02, 0)", "conduction_bottom_at": "near k = (0.33, 0.02, 0)", "least_direct_gap_eV": 0.57, "band_gap_with_spin_orbit_eV": 0.57, "sizes_of_the_largest_moments_within_atomic_spheres_μB": {"O": 0.23}}, "ground_state": {"method": "r²SCAN", "program": "dft", "energy_above_hull_meV_per_atom": 51, "band_gap_eV": 0.26, "band_gap_with_spin_orbit_eV": 0.25, "magnetic_order": "ferromagnetic", "kind_of_order_is_decided_in_this_method": false}, "notes_on_the_results": {"notes": ["Both edges belong to the minority spin.", "The conduction bands are as low at Γ, to within 0.01 eV.", "Spin–orbit coupling doesn't change the gap in r²SCAN on this structure, and so is taken not to change HSE06's.", "The coupling changes the ground state's gap by at most a third, and on average narrows its direct gaps by under a third of the least one, so the bands are taken not to be inverted by it.", "The remaining notes are on the crystal's structure and ground state.", "The crystal's relaxation moved far from the starting structure.", "The magnetic order is undecided, since the lowest states are too close to rank with confidence."]}, "run_times": {"this_property": ["HSE06 single point with band energies, 2 runs (13 atoms, 30 k-points, spin-polarised): 31 s (bands at 6 k-points) and 60 s (bands at 14 k-points) on 32 vCPUs (Intel Xeon)."]}}